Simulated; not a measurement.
{"material": "Fm-3m HfO₂(110) on F-43m InAs(110)", "family": "junctions of semiconductors and insulators", "design": {"substrate": "InAs", "film": "HfO2 Fm-3m", "fit": 1}, "method": "One abrupt interface between two stoichiometric slabs in vacuum, at 0 K, with the film strained to the substrate. Indices are on the axes of each space group's standard setting. Each crystal was relaxed beforehand in r²SCAN+rVV10 in VASP. The learned potential PET-MAD ranked its faces and endings, and with D3 chose the arrangement, and but for magnetic metals and some other magnets set the film's thinning and inner displacements and each slab's far face, which DFT holds as they are. r²SCAN+rVV10 in our DFT code (PAW, 480 eV, dipole correction) relaxed up to 6 Å on each side of the interface, and the same atoms of each slab alone, for up to three pairs of endings. The values are those of the pair with the highest work of separation less the cost of its two cuts, which is the potential's less what the bare slabs gain in DFT. Band edges are those of the unstrained bulk crystals in HSE06, plus any spin–orbit shift from r²SCAN in VASP, lined up by the atoms' potentials in each slab's middle, and followed to the interface along any field there.", "check_against_measurements": {"summary": "The valence offsets were compared with published measurements on 103 pairs, whatever face was measured, and the conduction offsets on 40, many of them derived from measured gaps. They were 0.91 and 0.93 eV off (root mean square). Half of the valence offsets were within 0.38 eV, but 19 missed by over 1 eV, and the worst by 3.9 eV. Sorted afterwards, those with a face that is said to be made neutral by a partly filled plane, or with a warning of a field, did no better than predicting no change, and those with a gap of over 6 eV were about 1.2 eV off. The work and the dipole are unchecked. About a fifth of the library was added after this comparison: most of its magnets, ordered alloys and semimetals, every crystal of over 24 atoms, and those with Pr, Nd or a noble gas.", "properties": {"valence offset": {"bar": "missed, with a mean error in a change of 0.92 eV, against a bar of 0.35 and 1.76 for predicting no change", "least_change_taken_as_resolved": "0.95 eV"}, "conduction offset": {"bar": "missed, with a mean error in a change of 0.70 eV, against a bar of 0.35 and 1.42 for predicting no change", "least_change_taken_as_resolved": "0.95 eV"}}}, "known_limit": "Our DFT code often warns that a k-mesh, which is shifted off Γ, lacks the crystal's symmetry. For 107 bulk crystals with that warning, the HSE06 gaps were within 0.1 eV of VASP's. Its effect on the slabs is untested.", "warnings": ["Nothing tests how far the two crystals would react in time, or whether this interface could be grown. Other faces, endings or oxygen contents can give very different values."], "caution": "Some of these results are doubtful; see the notes after them.", "substrate": {"formula": "InAs", "space_group": "F-43m", "lattice_lengths_A": [6.088, 6.088, 6.088], "face": "(110)", "cells_in_the_ending": 1, "outer_planes_before_relaxing": "InAs, InAs at 2.2 Å", "on_the_relaxed_bare_face": "each element's outermost atom lies at a depth of 0.0 Å for As and 0.7 Å for In", "hse06_gap_eV": 0.29, "r2scan_rvv10_gap_without_spin_orbit_coupling_eV": 0.12, "spin_orbit_coupling_included": true, "bare_ionisation_energy_eV": 5.13, "bare_electron_affinity_eV": 4.84}, "film": {"formula": "HfO2", "space_group": "Fm-3m", "lattice_lengths_A": [5.038, 5.038, 5.038], "face": "(110)", "cells_in_the_ending": 1, "outer_planes_before_relaxing": "HfO₂, HfO₂ at 1.8 Å", "on_the_relaxed_bare_face": "each element's outermost atom lies at a depth of 0.0 Å for O and 0.3 Å for Hf", "note": "The lattice lengths are the unstrained crystal's, and the bare levels the strained film's.", "hse06_gap_eV": 5.43, "r2scan_rvv10_gap_without_spin_orbit_coupling_eV": 4.29, "spin_orbit_coupling_included": true, "bare_ionisation_energy_eV": 6.52, "bare_electron_affinity_eV": 1.09}, "fit": "3 cells of HfO₂(110) on 2 of InAs(110), with [1-1-2] along [001], in 52.4 Å² and 143 atoms; the film is strained by −1.3% and −1.3% in the plane and +1.4% along its normal", "values": {"valence_offset_eV": -2.71, "conduction_offset_eV": 2.43, "work_of_separation_J_per_m2": 0.93, "shortest_distance_across_A": 2.03, "interface_dipole_eV": -1.31, "alignment": "straddling (type I), with the lower conduction edge in InAs and the higher valence edge in InAs"}, "standard_errors": {}, "definitions": {"valence_offset_eV": "The film's valence edge less the substrate's.", "conduction_offset_eV": "The film's conduction edge less the substrate's.", "work_of_separation_J_per_m2": "The energy to part the interface into two relaxed slabs, with the film still strained.", "shortest_distance_across_A": "The shortest distance between an atom of the substrate and one of the film.", "interface_dipole_eV": "How far joining raises the film's levels against the substrate's, from where a common vacuum level puts them."}, "search": ["the learned potential PET-MAD, with D3's dispersion, relaxed 32 placings, and has a work of separation of 0.98 J/m² for this one", "InAs ends, before relaxing and in one cell of its face, in InAs, InAs at 2.2 Å", "HfO₂ ends, before relaxing and in one cell of its face, in HfO₂, HfO₂ at 1.8 Å"], "other_endings": [], "bonding": "shortest distance across 2.03 Å (O–In, the film's atom first); contacts within 1.17 times their covalent radii and 0.7 Å of both atoms' shortest: O–In 1.9 per nm² at 2.03 Å, Hf–As 3.8 per nm² at 2.96–2.98 Å, Hf–In 1.9 per nm² at 3.65 Å", "structure": {"cell_A": [[0.0, 6.088, 0.0], [-8.609, 0.0, 0.0], [0.0, 0.0, 56.0]], "symbols": "In As In As In As In As In As In As In As In As In As In As In As In As In As In As In As In As In As In As In As In As In As In As Hf O O Hf O O Hf O O Hf O O Hf O O Hf O O Hf O O Hf O O Hf O O Hf O O Hf O O Hf O O Hf O O Hf O O Hf O O Hf O O Hf O O Hf O O Hf O O Hf O O Hf O O Hf O O Hf O O Hf O O Hf O O Hf O O Hf O O Hf O O Hf O O Hf O O Hf O O Hf O O Hf O O", "substrate_atoms": 44, "positions_from_the_learned_potential_A": [[-4.3, 0.43, 7.39], [-2.15, 1.72, 6.66], [-2.14, 3.03, 8.97], [-4.3, 4.55, 9.09], [-4.3, 0.02, 11.24], [-2.15, 1.55, 11.18], [-2.15, 3.04, 13.36], [-4.3, 4.57, 13.36], [-0.0, 6.09, 15.51], [-2.15, 1.52, 15.51], [-2.15, 3.04, 17.67], [-0.0, 4.57, 17.67], [-4.3, 0.0, 19.82], [-2.15, 1.52, 19.82], [-2.15, 3.04, 21.97], [-4.3, 4.57, 21.97], [-4.35, 0.07, 24.04], [-2.15, 1.53, 24.13], [-2.22, 3.08, 26.28], [-4.32, 4.6, 26.11], [-4.22, 0.17, 28.12], [-2.13, 1.76, 28.53], [-8.61, 0.43, 7.39], [-6.45, 1.72, 6.66], [-6.45, 3.03, 8.97], [-8.6, 4.55, 9.09], [-8.61, 0.02, 11.24], [-6.45, 1.55, 11.18], [-6.46, 3.04, 13.36], [0.0, 4.57, 13.36], [-4.3, 6.09, 15.51], [-6.46, 1.52, 15.51], [-6.46, 3.04, 17.67], [-4.3, 4.57, 17.67], [0.0, 0.0, 19.82], [-6.46, 1.52, 19.82], [-6.46, 3.04, 21.97], [0.0, 4.57, 21.97], [-8.58, 0.03, 24.09], [-6.47, 1.61, 24.21], [-6.43, 3.07, 26.5], [-0.01, 4.52, 26.21], [-0.03, 0.39, 27.9], [-6.41, 1.51, 28.7], [-4.34, 4.61, 49.08], [-2.21, 4.59, 49.33], [-0.73, 0.58, 49.34], [-1.47, 5.63, 47.66], [-2.19, 1.56, 47.49], [-0.76, 3.59, 47.48], [-1.47, 2.59, 45.62], [-2.17, 4.64, 45.69], [-0.75, 0.57, 45.68], [-1.47, 5.64, 43.88], [-7.92, 5.64, 43.88], [-3.63, 5.63, 43.88], [-1.47, 2.59, 42.07], [-2.18, 4.63, 42.07], [-0.76, 0.55, 42.07], [-1.47, 5.64, 40.27], [-7.92, 5.64, 40.27], [-0.76, 3.6, 40.27], [-1.47, 2.59, 38.46], [-2.18, 4.63, 38.46], [-0.76, 0.55, 38.46], [-1.47, 5.64, 36.66], [-7.92, 5.64, 36.65], [-0.76, 3.6, 36.65], [-1.39, 2.56, 34.9], [-2.23, 4.81, 34.74], [-0.64, 0.68, 35.01], [-1.63, 5.45, 32.79], [-8.12, 5.6, 33.05], [-0.86, 3.5, 33.09], [-1.54, 2.42, 31.4], [-2.23, 4.35, 31.19], [-0.8, 0.45, 31.09], [-7.21, 0.55, 49.08], [-5.08, 0.53, 49.33], [-3.6, 2.61, 49.34], [-4.34, 1.57, 47.66], [-5.06, 3.59, 47.49], [-3.63, 5.62, 47.48], [-4.34, 4.62, 45.62], [-5.04, 0.58, 45.69], [-3.62, 2.6, 45.68], [-4.34, 1.58, 43.88], [-2.18, 1.58, 43.88], [-6.5, 1.57, 43.88], [-4.34, 4.62, 42.07], [-5.05, 0.57, 42.07], [-3.63, 2.58, 42.07], [-4.34, 1.58, 40.27], [-2.18, 1.58, 40.27], [-3.63, 5.63, 40.27], [-4.34, 4.62, 38.46], [-5.05, 0.57, 38.46], [-3.63, 2.58, 38.46], [-4.34, 1.58, 36.66], [-2.18, 1.58, 36.65], [-3.63, 5.63, 36.65], [-4.36, 4.64, 34.87], [-4.97, 0.61, 34.88], [-3.53, 2.65, 34.84], [-4.28, 1.59, 33.17], [-2.14, 1.41, 33.11], [-3.84, 5.63, 32.75], [-4.34, 4.25, 31.2], [-4.36, 4.69, 29.37], [-3.76, 2.26, 31.29], [-1.47, 2.58, 49.08], [-7.95, 2.56, 49.33], [-6.47, 4.64, 49.34], [-7.21, 3.6, 47.66], [-7.93, 5.62, 47.49], [-6.5, 1.56, 47.48], [-7.21, 0.57, 45.62], [-7.91, 2.61, 45.69], [-6.49, 4.63, 45.68], [-7.21, 3.61, 43.88], [-5.05, 3.61, 43.88], [-0.76, 3.6, 43.88], [-7.21, 0.56, 42.07], [-7.92, 2.6, 42.07], [-6.5, 4.61, 42.07], [-7.21, 3.61, 40.27], [-5.05, 3.61, 40.27], [-6.5, 1.57, 40.27], [-7.21, 0.56, 38.46], [-7.92, 2.6, 38.46], [-6.5, 4.61, 38.46], [-7.21, 3.61, 36.66], [-5.05, 3.61, 36.65], [-6.5, 1.57, 36.65], [-7.23, 0.57, 34.88], [-7.78, 2.67, 34.75], [-6.48, 4.73, 34.83], [-7.24, 3.68, 32.92], [-5.15, 3.48, 33.15], [-6.38, 1.34, 32.88], [-7.42, 0.58, 31.35], [-8.04, 2.61, 31.31], [-6.37, 4.91, 31.33]], "relaxed_positions_A": [[-4.3, 0.43, 7.39], [-2.15, 1.72, 6.66], [-2.14, 3.03, 8.97], [-4.3, 4.55, 9.09], [-4.3, 0.02, 11.24], [-2.15, 1.55, 11.18], [-2.15, 3.04, 13.36], [-4.3, 4.57, 13.36], [0.0, 6.09, 15.51], [-2.15, 1.52, 15.51], [-2.15, 3.04, 17.67], [0.0, 4.57, 17.67], [-4.3, 0.0, 19.82], [-2.15, 1.52, 19.82], [-2.15, 3.04, 21.97], [-4.3, 4.57, 21.97], [-4.34, 0.07, 24.04], [-2.15, 1.53, 24.14], [-2.2, 3.09, 26.3], [-4.31, 4.61, 26.13], [-4.25, 0.2, 28.14], [-2.13, 1.76, 28.55], [-8.61, 0.43, 7.39], [-6.45, 1.72, 6.66], [-6.45, 3.03, 8.97], [-8.6, 4.55, 9.09], [-8.61, 0.02, 11.24], [-6.45, 1.55, 11.18], [-6.46, 3.04, 13.36], [0.0, 4.57, 13.36], [-4.3, 6.09, 15.51], [-6.46, 1.52, 15.51], [-6.46, 3.04, 17.67], [-4.3, 4.57, 17.67], [0.0, 0.0, 19.82], [-6.46, 1.52, 19.82], [-6.46, 3.04, 21.97], [0.0, 4.57, 21.97], [-8.58, 0.03, 24.09], [-6.47, 1.61, 24.22], [-6.41, 3.08, 26.5], [0.01, 4.53, 26.22], [-0.05, 0.37, 27.94], [-6.43, 1.54, 28.74], [-4.34, 4.6, 49.1], [-2.2, 4.58, 49.35], [-0.73, 0.58, 49.36], [-1.47, 5.62, 47.67], [-2.19, 1.56, 47.51], [-0.76, 3.58, 47.5], [-1.47, 2.59, 45.63], [-2.17, 4.63, 45.7], [-0.75, 0.56, 45.7], [-1.47, 5.63, 43.9], [-7.92, 5.64, 43.9], [-3.63, 5.62, 43.9], [-1.47, 2.58, 42.09], [-2.18, 4.62, 42.09], [-0.76, 0.55, 42.09], [-1.47, 5.63, 40.28], [-7.92, 5.64, 40.28], [-0.76, 3.59, 40.28], [-1.47, 2.58, 38.48], [-2.18, 4.62, 38.48], [-0.76, 0.55, 38.48], [-1.47, 5.63, 36.67], [-7.92, 5.64, 36.67], [-0.76, 3.59, 36.67], [-1.39, 2.56, 34.91], [-2.21, 4.83, 34.77], [-0.63, 0.7, 35.05], [-1.64, 5.44, 32.79], [-8.14, 5.6, 33.09], [-0.86, 3.49, 33.1], [-1.54, 2.4, 31.4], [-2.24, 4.32, 31.21], [-0.81, 0.43, 31.11], [-7.21, 0.55, 49.1], [-5.07, 0.52, 49.35], [-3.6, 2.61, 49.36], [-4.34, 1.56, 47.67], [-5.06, 3.58, 47.51], [-3.63, 5.61, 47.5], [-4.34, 4.62, 45.63], [-5.04, 0.57, 45.7], [-3.62, 2.59, 45.7], [-4.34, 1.57, 43.9], [-2.18, 1.58, 43.9], [-6.49, 1.56, 43.9], [-4.34, 4.61, 42.09], [-5.05, 0.56, 42.09], [-3.63, 2.57, 42.09], [-4.34, 1.57, 40.28], [-2.18, 1.58, 40.28], [-3.63, 5.62, 40.28], [-4.34, 4.61, 38.48], [-5.05, 0.56, 38.48], [-3.63, 2.57, 38.48], [-4.34, 1.57, 36.67], [-2.18, 1.58, 36.67], [-3.63, 5.62, 36.67], [-4.36, 4.63, 34.86], [-4.96, 0.62, 34.91], [-3.51, 2.66, 34.86], [-4.28, 1.57, 33.19], [-2.14, 1.39, 33.13], [-3.85, 5.6, 32.78], [-4.35, 4.22, 31.21], [-4.37, 4.7, 29.41], [-3.76, 2.23, 31.3], [-1.47, 2.58, 49.1], [-7.94, 2.55, 49.35], [-6.47, 4.63, 49.36], [-7.21, 3.59, 47.67], [-7.93, 5.61, 47.51], [-6.5, 1.55, 47.5], [-7.21, 0.56, 45.63], [-7.91, 2.6, 45.7], [-6.49, 4.62, 45.7], [-7.21, 3.6, 43.9], [-5.05, 3.61, 43.9], [-0.76, 3.59, 43.9], [-7.21, 0.55, 42.09], [-7.92, 2.59, 42.09], [-6.49, 4.6, 42.09], [-7.21, 3.6, 40.28], [-5.05, 3.61, 40.28], [-6.49, 1.56, 40.28], [-7.21, 0.55, 38.48], [-7.92, 2.59, 38.48], [-6.49, 4.6, 38.48], [-7.21, 3.6, 36.67], [-5.05, 3.61, 36.67], [-6.49, 1.56, 36.67], [-7.22, 0.57, 34.88], [-7.77, 2.68, 34.77], [-6.46, 4.74, 34.85], [-7.25, 3.68, 32.93], [-5.16, 3.45, 33.17], [-6.38, 1.31, 32.9], [-7.42, 0.56, 31.36], [-8.04, 2.58, 31.35], [-6.38, 4.89, 31.37]], "largest_force_eV_per_A": 0.008}, "notes_on_the_results": {"warnings": ["r²SCAN all but closes InAs's gap, so its edges are less sure.", "The joined cell has rearranged, moving an atom of O in HfO₂ by 2.8 Å, and another search could end elsewhere.", "The crystals have begun to react or mix, and the values include that. These atoms have lost at least half of their shortest bonds to their own crystal, and are bonded to the other: 1 O of HfO₂ (from Hf to In)."]}, "run_times": ["structure search with the learned potential PET-MAD and D3 (143 atoms): 425 s on 16 vCPUs (AMD EPYC).", "r²SCAN+rVV10 potentials and edges of a bulk crystal in our DFT code, 2 runs (2 to 3 atoms): 4 to 7 s each on 16 vCPUs (AMD EPYC, Intel Xeon).", "HSE06 band edges of a bulk crystal in our DFT code, 2 runs (2 to 3 atoms): 6 to 8 s each on 16 vCPUs (AMD EPYC, Intel Xeon).", "r²SCAN+rVV10 relaxation of a slab in our DFT code, 3 runs (44 to 143 atoms): 39 to 575 s each on 16 vCPUs (AMD EPYC).", "r²SCAN+rVV10 single point of a slab in our DFT code, 3 runs (44 to 143 atoms): 24 to 203 s each on 16 vCPUs (AMD EPYC)."]}